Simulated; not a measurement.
{"formula": "La3Pt2Sn3", "space_group": "Cmcm", "property": "orbital make-up of the electronic states", "method": {"name": "r²SCAN, with Löwdin's projections of the states", "program": "our DFT code", "known_error": "In our tests on 61 crystals, our DFT code and VASP agreed within 0.05 eV on a centre and 1 point on a share nine times in ten, but another choice of orbitals often changes a share by 10 to 60% of itself, and typically moves a centre by 0.1 eV, or by 0.3 for an early metal's d and 0.7 for a metal's p."}, "notes": ["Our DFT code projects the states on free atoms' orbitals, made orthogonal by Löwdin's method, and our own script averages over energy, so counts and shares are approximate.", "A shell's centre is the mean energy of the middle 80% of its filled states, over all its element's atoms, and its marks are the means around their 10% and 90% points. Its count includes its share of the bonds, so a formally empty shell has one too.", "Energies are from the Fermi level, and states are counted down to −12 eV, or −17 for La 5d, Sn 5s and Sn 5p. A shell may have gaps between its marks, so its centre is a mean and needn't be a level. Weight in a distant band can pull a mark far out, and the centre too.", "Densities of states are of both spins, and are converged to about 5%, except beside narrow peaks and in dips. Those at the Fermi level are averaged over about 0.1 eV, so beside a steep edge they take in its tail.", "The rest of the states lies in shells that aren't named, such as most elements' outer s, or in no orbital, as between the atoms. Most metals' empty p shells aren't projected on, so their neighbours' counts and shares take in part of that weight.", "The d shell of La is wide enough to take in part of the neighbours' states, so its weight in the filled states and at the Fermi level can be too high.", "The f shell of La is empty in the free atom, so its count is mixed in from other states, and its weight in the filled states and at the Fermi level depends much on the projection.", "These states are calculated without spin–orbit coupling, which would split Pt 5d and Sn 5p."], "structure": {"cell": {"a": 4.697, "b": 11.313, "c": 15.823}, "sites": [["La", "4c", 0, 0.134, 0.25], ["La", "8f", 0, 0.4117, 0.1088], ["Pt", "8f", 0, 0.3073, 0.6068], ["Sn", "4c", 0, 0.8358, 0.25], ["Sn", "8f", 0, 0.1283, 0.0338]], "relaxed_in": "r²SCAN", "starting_structure": "a guess, made by putting other elements into a known structure and scaling its cell"}, "values": {"filled_shells": {"La 5d": {"electrons_per_atom": 2.1, "centre_eV": -2.22, "lower_mark_eV": -6.4, "upper_mark_eV": -0.3}, "La 4f": {"electrons_per_atom": 0.2, "centre_eV": -1.62, "lower_mark_eV": -4.3, "upper_mark_eV": -0.2}, "Pt 5d": {"electrons_per_atom": 9.0, "centre_eV": -3.21, "lower_mark_eV": -4.2, "upper_mark_eV": -1.9}, "Sn 5s": {"electrons_per_atom": 1.4, "centre_eV": -7.44, "lower_mark_eV": -8.8, "upper_mark_eV": -3.2}, "Sn 5p": {"electrons_per_atom": 2.8, "centre_eV": -2.36, "lower_mark_eV": -4.8, "upper_mark_eV": -0.5}}, "states_at_the_fermi_level_per_eV_per_atom": 0.33, "mean_states_per_eV_per_atom_in_ranges_from_the_fermi_level": {"−1.5 to 0 eV": 0.7, "−0.3 to 0 eV": 0.56, "0 to 0.3 eV": 0.27, "0 to 1.5 eV": 0.59}, "shares_at_the_fermi_level_percent": {"La 5d": 44, "Sn 5p": 28, "Pt 5d": 12, "La 4f": 7, "Sn 5s": 2, "the rest": 8}, "states_at_the_fermi_level_per_eV_per_atom_of_its_element": {"La 5d": 0.39, "La 4f": 0.058, "Pt 5d": 0.16, "Sn 5s": 0.018, "Sn 5p": 0.25}}, "ground_state": {"method": "r²SCAN", "program": "our DFT code", "energy_above_hull_meV_per_atom": 13, "magnetic_order": "none"}, "notes_on_the_results": {"notes": ["Within 1.5 eV of the Fermi level the density of states, per eV and atom and averaged over about 0.1 eV, is highest (1.17) at +1.45 eV. Within 1.5 eV of the Fermi level it is lowest (0.21) at +1.15 eV."]}, "run_times": {"this_property": ["Our DFT code, r²SCAN single point with density of states (16 atoms, 192 k-points, 1,125-point k-mesh for the density of states): 2.5 min on 16 vCPUs (Intel Xeon)."]}}